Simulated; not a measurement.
{"property": "nucleation of a metal on a surface: a small cluster, flat against heaped", "metal": "Re", "atoms": 2, "substrate": "bare rutile TiO₂(110)", "series": ["Re clusters on bare rutile TiO₂(110), by the number of atoms", "Clusters of 2 atoms on bare rutile TiO₂(110), by the metal", "Clusters of 2 Re atoms, by the substrate"], "slab": "The slab was cut from the bulk crystal, with 3 trilayers, of which the lowest is held. Its back has split water, which stands in for the crystal below. Its cell has 126 atoms. Binding on this face swings with the number of layers. The slab's highest filled level lies in its lower half, about 0.3 eV inside the upper half's gap.", "method": "Plane-wave PAW DFT, with a dipole correction, a 2×2 k-mesh and 0.03 eV of Gaussian smearing, from which the energies are extrapolated to none. r²SCAN+rVV10 (cutoff 570 eV) chose the structures. PBEsol (510 eV) and rev-vdW-DF2 (510 eV) relaxed those again wherever they give a value, with no wider search. All are on r²SCAN+rVV10's lattice. HSE06+D3(BJ) (510 eV) gives single points on r²SCAN+rVV10's structures. In the DFT code each final energy had a search for lower electronic states with collinear spins, which doesn't try every magnetic order. There is no spin–orbit, zero-point or thermal term, and no vibrations were calculated. The free atom is in each method's lowest state, which needn't be the real atom's.", "search": "The learned potentials PET-MAD-S v1.6.0 and PET-OMat-S v1.0.0 (with D3) and a third one relaxed 350 random, grown and altered starts, and any that split or came within 4.3 Å of its periodic image was dropped. r²SCAN+rVV10 at 450 eV on a 1×1 k-mesh shifted off Γ began to relax 18 of their low structures, and went on with 8, of which 3 had the full settings. A potential also chose some of the relaxations' steps, but every structure here ends on DFT's own forces (at most 0.06 eV/Å, or 0.08 in the other relaxed methods).", "definitions": "A cluster is heaped if an atom sits on top of others, or stands over 1.2 Å above one and clearly further from the slab, so an upright one counts. Any other is called flat, and can be tilted, puckered or even three-dimensional. Either may be a saddle. One under which a bond of the slab has parted counts apart, as reacted. Reactions, alloying and defects weren't searched for. But for their difference, the energies are of the lower of flat and heaped, and a positive binding is a gain.", "known_errors": "This method missed our own marks against measurements. In r²SCAN+rVV10, dimers' binding on metals had a median error of 47% (0.09 eV; always guessing the measured median gives 34%), too strong in 6 of 14, with the right sign in 10 of 11 changes over 0.1 eV. Lone atoms' binding, nearly all on metals, had a median error of 26% (0.53 eV; always guessing the measured median gives 15%), too strong in 21 of 26, with the right sign in 48 of 62 changes over 0.1 eV. Whether the flat cluster of six is the lower gave the observed wetting in 50 of 59 pairs, and wrongly said 'wets' in 9 and 'does not wet' in 0, while guessing that metals alone are wetted gets 50. No nitride, silica or passivated face was among these. A search of twice the effort from another seed, on 25 random pairs of this sort, ended over 0.1 eV lower for 8 of 129 structures and as much higher for 1 (by at most 1.2 eV, or 11% of that one's binding against free atoms). It found 6 forms that the first hadn't, and missed 3. With a denser mesh (and a metal one layer thicker) or a wider sheet, the binding per atom of 12 clusters of four against free atoms moved by at most 0.09 eV (2%). Heaped less flat moved by at most 0.11 eV (10% of its mean size), but for one case whose new search missed the lowest heap, by 2.0 eV.", "doubts": ["Some of these results are doubtful; see the notes after them."], "energies_eV": {"heaped less flat, for the whole cluster (positive if flat is lower)": {"r²SCAN+rVV10": 1.65, "PBEsol": 2.0, "rev-vdW-DF2": 1.65, "HSE06+D3(BJ)": 1.28}, "binding per atom, against lone adatoms": {"r²SCAN+rVV10": 1.58, "PBEsol": 1.55, "rev-vdW-DF2": 1.35, "HSE06+D3(BJ)": 1.93}, "binding of the last atom, against a lone adatom": {"r²SCAN+rVV10": 3.15, "PBEsol": 3.1, "rev-vdW-DF2": 2.69, "HSE06+D3(BJ)": 3.87}, "energy per atom over the bulk metal": {"r²SCAN+rVV10": 3.64, "PBEsol": 3.63, "rev-vdW-DF2": 3.52}, "binding per atom, against free atoms": {"r²SCAN+rVV10": 4.32, "PBEsol": 5.16, "rev-vdW-DF2": 4.56, "HSE06+D3(BJ)": 3.8}}, "agreement_on_the_sign": {"heaped less flat, for the whole cluster (positive if flat is lower)": "all 4 methods agree", "binding per atom, against lone adatoms": "all 4 methods agree"}, "changes_of_form": ["Of the heaped structures that r²SCAN+rVV10 followed, 3 became flat. So the one that is given may be barely stable, or a saddle."], "structures_in_r²SCAN+rVV10": {"surface_cell_ang": [[10.97, 0.0], [3.31, 10.46]], "flat": {"shape": "a line", "raised_atoms": 0, "distances_between_neighbours_ang": [2.33], "each_atom's_nearest_in_the_slab_ang": ["O 1.95", "O 1.95"], "heights_over_the_clean_slab's_highest_atom_but_H_ang": [0.43, 0.43], "largest_move_of_a_slab_atom_but_H_ang": 0.4, "bader_charge_e": 1.11, "atoms'_Hirshfeld_moments_muB": [0.0, 0.0], "moment_of_the_cell_muB": 0.0, "highest_filled_and_lowest_empty_level_on_the_mesh_from_the_vacuum_eV": [-5.03, -4.5], "binding_within_the_cluster_lifted_off_and_frozen_eV": 2.47, "binding_of_that_frozen_cluster_to_the_slab_eV": 6.17, "distance_to_its_periodic_image_ang": 9.8, "atoms_from_its_middle_ang": ["Re 0.69 -0.94 0.00", "Re -0.69 0.94 0.00"], "nearest_slab_atoms_ang": ["O -0.76 1.04 -1.94", "O 0.76 -1.03 -1.94", "O 0.64 -3.19 -0.47", "O 2.85 -1.57 -0.47", "O -2.85 1.58 -0.47", "O -0.64 3.19 -0.47", "Ti -1.25 -0.91 -1.66", "Ti 1.25 0.92 -1.66", "Ti -1.99 2.72 -1.79", "Ti 1.99 -2.72 -1.80"]}, "heaped": {"shape": "a line", "raised_atoms": 1, "distances_between_neighbours_ang": [2.14], "each_atom's_nearest_in_the_slab_ang": ["Ti 3.55", "O 2.06, O 2.15, O 2.15"], "heights_over_the_clean_slab's_highest_atom_but_H_ang": [2.17, 0.58], "largest_move_of_a_slab_atom_but_H_ang": 0.43, "bader_charge_e": 0.99, "atoms'_Hirshfeld_moments_muB": [2.6, -1.4], "moment_of_the_cell_muB": 2.0, "highest_filled_and_lowest_empty_level_on_the_mesh_from_the_vacuum_eV": [-4.29, -4.21], "binding_within_the_cluster_lifted_off_and_frozen_eV": 3.03, "binding_of_that_frozen_cluster_to_the_slab_eV": 3.96, "distance_to_its_periodic_image_ang": 10.3, "atoms_from_its_middle_ang": ["Re 0.42 -0.58 0.80", "Re -0.42 0.58 -0.80"], "nearest_slab_atoms_ang": ["O -1.60 2.18 -1.35", "O 0.76 1.44 -2.36", "O -1.61 -0.29 -2.36", "Ti 0.51 -0.70 -2.75", "Ti -2.91 1.35 -2.55", "Ti -0.41 3.19 -2.55"]}}, "states_in_HSE06+D3(BJ)": {"flat": {"moment_of_the_cell_muB": 0.0, "highest_filled_and_lowest_empty_level_on_the_mesh_from_the_vacuum_eV": [-5.32, -4.13]}, "heaped": {"moment_of_the_cell_muB": 2.0, "highest_filled_and_lowest_empty_level_on_the_mesh_from_the_vacuum_eV": [-4.65, -3.72]}, "clean slab": {"band_edges_from_the_vacuum_on_a_2x2_mesh_through_Gamma_eV": [-8.27, -4.88]}, "D3's_part_of_heaped_less_flat_which_can_jump_with_coordination_eV": 0.19}, "lone_adatom": {"binding_against_the_free_atom_eV": {"r²SCAN+rVV10": 2.75, "PBEsol": 3.61, "rev-vdW-DF2": 3.21, "HSE06+D3(BJ)": 1.87}, "in_r²SCAN+rVV10": {"each_atom's_nearest_in_the_slab_ang": ["O 1.77, O 1.78"], "heights_over_the_clean_slab's_highest_atom_but_H_ang": [0.85], "largest_move_of_a_slab_atom_but_H_ang": 0.51, "bader_charge_e": 1.19, "atoms'_Hirshfeld_moments_muB": [1.0], "moment_of_the_cell_muB": 0.6, "work_function_eV": 4.7}}, "free_atom's_unpaired_electrons": {"r²SCAN+rVV10": 5.0, "PBEsol": 5.0, "rev-vdW-DF2": 5.0, "HSE06+D3(BJ)": 5.0}, "bulk_metal_cohesive_energy_eV": {"r²SCAN+rVV10": 7.96, "PBEsol": 8.79, "rev-vdW-DF2": 8.08}, "clean_slab_in_r²SCAN+rVV10": {"band_edges_from_the_vacuum_on_a_2x2_mesh_through_Gamma_eV": [-7.53, -5.3]}, "notes_on_the_results": {"doubts": ["With 1 Re a reacted structure lies lower in r²SCAN+rVV10, so the intact ones that the energies use are only metastable.", "The program questioned the state or energy of the lone adatom in HSE06+D3(BJ) (changed_filling, gap_may_close) and the heaped cluster in HSE06+D3(BJ) (dispersion_reference_change)."]}, "run_times": ["relaxations with a learned potential, and not DFT, 6 runs (127 to 128 atoms): 1 to 26 s each on one shared H100.", "search for a cluster's structures on the learned potential PET-MAD-S v1.6.0, 2 runs (127 to 128 atoms): 655 to 1,014 s each on 8 vCPUs (AMD EPYC, Intel Xeon).", "search for a cluster's structures on the learned potential PET-OMat-S v1.0.0, 2 runs (127 to 128 atoms): 592 to 936 s each on 8 vCPUs (AMD EPYC, Intel Xeon).", "r²SCAN+rVV10 points of a first look at a cluster, in the DFT code, 15 runs (127 to 128 atoms): 14 to 33 s each on one H100.", "r²SCAN+rVV10 points of a first look at a cluster (first steps chosen on PET-MAD-S v1.6.0, corrected to them), in the DFT code, 6 runs (127 to 128 atoms): 27 to 34 s each on one H100.", "r²SCAN+rVV10 points of a first look at a cluster (first steps chosen on PET-OMat-S v1.0.0, corrected to them), in the DFT code, 8 runs (127 to 128 atoms): 25 to 44 s each on one H100.", "r²SCAN+rVV10 points that relax a cluster (first steps chosen on PET-MAD-S v1.6.0, corrected to them), in the DFT code, 4 runs (127 to 128 atoms): 29 to 57 s each on one H100.", "r²SCAN+rVV10 points that relax a cluster (first steps chosen on PET-OMat-S v1.0.0, corrected to them), in the DFT code, 3 runs (127 to 128 atoms): 27 to 83 s each on one H100.", "r²SCAN+rVV10 points that relax a cluster, in the DFT code, 3 runs (128 atoms): 25 to 71 s each on one H100.", "r²SCAN+rVV10 points that relax a cluster, with the search for lower states (first steps chosen on PET-OMat-S v1.0.0, corrected to them), in the DFT code, 2 runs (127 to 128 atoms): 38 to 71 s each on one H100.", "r²SCAN+rVV10 points that relax a cluster, with the search for lower states, in the DFT code (128 atoms): 47 s on one H100.", "r²SCAN+rVV10 points that relax a cluster, with the search for lower states (first steps chosen on PET-MAD-S v1.6.0, corrected to them), in the DFT code, 2 runs (127 to 128 atoms): 62 to 157 s each on one H100.", "PBEsol points that relax a cluster, with the search for lower states (first steps chosen on PET-OMat-S v1.0.0, corrected to them), in the DFT code (128 atoms): 32 s on one H100.", "rev-vdW-DF2 points that relax a cluster, with the search for lower states (first steps chosen on PET-OMat-S v1.0.0, corrected to them), in the DFT code (128 atoms): 37 s on one H100.", "HSE06+D3(BJ) single point of a cluster on its slab, with the search for lower states, in the DFT code, 3 runs (127 to 128 atoms): 86 to 235 s each on one H100.", "r²SCAN+rVV10 single points of a cluster lifted off its slab, with the search for lower states, in the DFT code, 2 runs (2 atoms): 20 to 41 s each on one H100.", "PBEsol points that relax a cluster, with the search for lower states, in the DFT code (128 atoms): 52 s on one H100.", "rev-vdW-DF2 points that relax a cluster, with the search for lower states, in the DFT code (128 atoms): 52 s on one H100.", "r²SCAN+rVV10 relaxation of a clean slab (126 atoms): 274 s on 16 vCPUs (AMD EPYC).", "test of whether clusters break a slab's bonds, on the learned potential PET-MAD-S v1.6.0 (130 atoms): 258 s on 4 vCPUs (AMD EPYC).", "test of whether clusters break a slab's bonds, on the learned potential PET-OMat-S v1.0.0 (130 atoms): 288 s on 4 vCPUs (AMD EPYC).", "drawing of a cluster's random starts, 14 runs (127 to 132 atoms): 2 to 4 s each on 4 vCPUs (AMD EPYC, Intel Xeon).", "PBEsol relaxation of a clean slab, 2 runs (126 atoms): 44 to 120 s each on 16 vCPUs (AMD EPYC).", "PBEsol points that relax a cluster, with the search for lower states (first steps chosen on PET-MAD-S v1.6.0, corrected to them), in the DFT code (127 atoms): 42 s on one H100.", "rev-vdW-DF2 relaxation of a clean slab, 2 runs (126 atoms): 45 to 141 s each on 16 vCPUs (AMD EPYC).", "rev-vdW-DF2 points that relax a cluster, with the search for lower states (first steps chosen on PET-MAD-S v1.6.0, corrected to them), in the DFT code (127 atoms): 122 s on one H100.", "r²SCAN+rVV10 single point of a clean slab, with the search for lower states, in the DFT code (126 atoms): 204 s on 16 vCPUs (AMD EPYC).", "r²SCAN+rVV10 states of a free atom in the DFT code (1 atoms): 43 s on 8 vCPUs (AMD EPYC).", "r²SCAN+rVV10 relaxation of a bulk metal in the DFT code (2 atoms): 18 s on 8 vCPUs (AMD EPYC).", "r²SCAN+rVV10 single point of a clean slab, for its band edges, in the DFT code (126 atoms): 11 s on one H200.", "PBEsol single point of a clean slab, with the search for lower states, in the DFT code (126 atoms): 107 s on 16 vCPUs (AMD EPYC).", "PBEsol states of a free atom in the DFT code (1 atoms): 14 s on 8 vCPUs (AMD EPYC).", "PBEsol relaxation of a bulk metal in the DFT code (2 atoms): 11 s on 8 vCPUs (AMD EPYC).", "rev-vdW-DF2 single point of a clean slab, with the search for lower states, in the DFT code (126 atoms): 108 s on 16 vCPUs (AMD EPYC).", "rev-vdW-DF2 states of a free atom in the DFT code (1 atoms): 25 s on 8 vCPUs (AMD EPYC).", "rev-vdW-DF2 relaxation of a bulk metal in the DFT code (2 atoms): 15 s on 8 vCPUs (AMD EPYC).", "HSE06+D3(BJ) single point of a clean slab, with the search for lower states, in the DFT code (126 atoms): 60 s on one H200.", "HSE06+D3(BJ) states of a free atom in the DFT code (1 atoms): 29 s on 8 vCPUs (AMD EPYC).", "HSE06+D3(BJ) single point of a clean slab, for its band edges, in the DFT code (126 atoms): 9 s on one H200."]}